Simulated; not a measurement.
{"material": "amorphous Si₈₁Ta₁₉ oxide", "family": "silicate, aluminate and oxynitride glasses", "design": {"Al": 0, "Mg": 0, "Sr": 0, "La": 0, "Y": 0, "Sc": 0, "Ta": 19, "Ti": 0, "nitrogen": 0}, "nominal_atomic_percent": {"Si": 26.17, "Ta": 6.14, "O": 67.69}, "method": "One small cell of this glass, which a learned potential quenched from the melt. r²SCAN in the DFT code relaxed the atoms without spin, in a cell whose volume the potential had set, and HSE06 was run on the result. A gap lies between a cell's highest filled and lowest empty levels at Γ, so tail and defect states count. The formation energy is from the elements' crystals and O₂ and N₂ molecules, with no correction. The quench is many orders of magnitude faster than any real melt's, and the glass has no hydrogen or pores, so a deposited film may be denser or lighter. This composition may crystallise or unmix when it is really melted.", "check_against_measurements": "None of these values has been checked against measurements.", "atoms_in_the_cell": {"O": 52, "Si": 21, "Ta": 4}, "shows_crystalline_order": false, "formation_energy_ev_per_atom": -2.941, "r2scan_gap_ev": 4.538, "hse06_gap_ev": 5.712, "relaxation": {"converged": true, "steps": 6, "energy_change_ev": -0.121, "largest_force_left_ev_per_angstrom": 0.039}, "structure_from_the_learned_potential": {"cubic_cell_side_angstrom": 10.63, "positions_angstrom": {"O": [[3.952, 8.341, 10.2], [2.614, 1.011, 0.941], [4.074, 4.993, 3.197], [1.963, 6.668, 9.762], [7.494, 1.786, 3.577], [7.96, 5.734, 0.203], [7.577, 1.531, 10.4], [2.183, 8.899, 8.35], [1.302, 6.922, 1.668], [8.591, 0.942, 6.748], [0.52, 8.174, 6.388], [3.941, 3.283, 1.339], [2.442, 8.617, 3.458], [8.88, 3.974, 9.096], [9.368, 1.029, 1.856], [7.048, 9.695, 3.375], [8.953, 10.003, 10.453], [6.351, 0.851, 8.181], [2.42, 9.886, 5.872], [1.845, 6.103, 4.04], [3.921, 7.81, 5.464], [5.279, 5.432, 0.676], [10.614, 5.182, 0.094], [10.538, 1.489, 10.453], [4.911, 1.542, 10.3], [6.257, 7.322, 9.751], [2.019, 3.558, 4.433], [0.37, 9.575, 1.437], [5.011, 1.105, 2.287], [9.895, 10.074, 5.051], [3.552, 5.216, 5.792], [4.472, 10.1, 4.302], [10.074, 3.441, 3.574], [1.133, 1.469, 3.182], [7.966, 4.713, 4.345], [0.387, 10.626, 7.351], [6.109, 9.905, 10.221], [8.245, 5.453, 6.982], [5.865, 6.336, 6.206], [5.857, 8.237, 1.552], [6.39, 3.9, 2.401], [7.19, 3.091, 7.129], [10.581, 7.841, 3.789], [3.831, 6.856, 7.916], [8.852, 3.556, 1.158], [8.687, 7.742, 5.589], [6.144, 1.117, 5.641], [10.246, 7.716, 10.442], [8.559, 8.283, 1.79], [0.169, 1.931, 5.582], [6.42, 4.826, 8.916], [6.983, 7.092, 3.642]], "Si": [[7.08, 1.5, 6.903], [4.268, 6.548, 6.387], [1.392, 7.388, 3.203], [4.095, 1.701, 1.066], [4.944, 4.424, 1.926], [6.243, 0.799, 9.772], [9.014, 0.965, 0.257], [7.132, 8.275, 2.568], [10.059, 0.624, 6.181], [0.686, 2.649, 4.217], [1.399, 9.392, 7.041], [2.891, 4.927, 4.33], [5.52, 8.474, 10.608], [9.65, 8.872, 0.754], [3.309, 9.106, 4.755], [7.704, 4.342, 8.01], [6.45, 5.791, 10.225], [0.743, 6.61, 0.183], [3.004, 7.682, 9.053], [10.068, 8.457, 5.19], [9.109, 4.599, 10.588]], "Ta": [[8.203, 3.373, 2.965], [7.53, 6.255, 5.339], [5.997, 0.519, 3.819], [0.762, 0.792, 1.463]]}}, "structure_relaxed_by_dft": {"cubic_cell_side_angstrom": 10.63, "positions_angstrom": {"O": [[3.957, 8.318, 10.191], [2.639, 1.038, 0.936], [4.063, 4.998, 3.196], [1.955, 6.658, 9.757], [7.475, 1.82, 3.518], [7.93, 5.713, 0.258], [7.604, 1.516, 10.37], [2.229, 8.878, 8.322], [1.297, 6.946, 1.658], [8.643, 0.971, 6.806], [0.583, 8.176, 6.359], [3.941, 3.311, 1.313], [2.421, 8.634, 3.472], [8.867, 3.992, 9.131], [9.401, 0.984, 1.825], [7.064, 9.74, 3.321], [8.958, 10.0, 10.405], [6.359, 0.787, 8.174], [2.421, 9.951, 5.857], [1.826, 6.103, 4.03], [3.829, 7.81, 5.502], [5.242, 5.492, 0.686], [10.605, 5.186, 0.129], [10.563, 1.449, 10.428], [4.951, 1.561, 10.31], [6.288, 7.327, 9.748], [2.008, 3.546, 4.39], [0.384, 9.569, 1.383], [5.012, 1.149, 2.3], [9.884, 10.058, 5.096], [3.531, 5.204, 5.781], [4.497, 10.066, 4.292], [10.012, 3.395, 3.642], [1.093, 1.471, 3.14], [7.898, 4.734, 4.369], [0.403, 10.602, 7.385], [6.11, 9.899, 10.254], [8.178, 5.44, 6.999], [5.833, 6.386, 6.172], [5.848, 8.224, 1.55], [6.378, 3.929, 2.362], [7.181, 3.067, 7.185], [10.569, 7.844, 3.785], [3.842, 6.801, 7.933], [8.87, 3.549, 1.188], [8.723, 7.711, 5.634], [6.224, 1.084, 5.633], [10.238, 7.706, 10.415], [8.552, 8.304, 1.754], [0.229, 1.887, 5.59], [6.405, 4.825, 8.952], [7.022, 7.138, 3.651]], "Si": [[7.112, 1.48, 6.928], [4.233, 6.536, 6.383], [1.386, 7.402, 3.199], [4.11, 1.732, 1.055], [4.925, 4.455, 1.915], [6.259, 0.788, 9.773], [9.031, 0.945, 0.241], [7.133, 8.29, 2.548], [10.092, 0.608, 6.212], [0.672, 2.626, 4.215], [1.433, 9.401, 7.03], [2.872, 4.921, 4.317], [5.52, 8.458, 10.603], [9.643, 8.88, 0.706], [3.289, 9.126, 4.762], [7.681, 4.329, 8.052], [6.437, 5.799, 10.246], [0.735, 6.611, 0.178], [3.012, 7.653, 9.044], [10.089, 8.449, 5.207], [9.098, 4.608, 10.621]], "Ta": [[8.17, 3.424, 2.98], [7.523, 6.27, 5.366], [5.993, 0.526, 3.813], [0.772, 0.781, 1.421]]}}, "run_times": ["a learned potential's quench at 7 K/ps in LAMMPS, 4 melts to a run, 4 runs (399 to 403 atoms): 3,870 to 5,503 s each on 4 vCPUs (AMD EPYC).", "a learned potential's quench of 6 small cells in LAMMPS (77 atoms): 165 s on 4 vCPUs (AMD EPYC).", "r²SCAN relaxation, 6 runs (77 to 81 atoms): 23 to 76 s each on 16 vCPUs (AMD EPYC, Intel Xeon).", "r²SCAN single point, 6 runs (77 to 81 atoms): 6 to 12 s each on 16 vCPUs (AMD EPYC, Intel Xeon).", "HSE06 single point, 6 runs (77 to 81 atoms): 13 to 21 s each on 16 vCPUs (AMD EPYC, Intel Xeon)."]}